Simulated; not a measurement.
{"formula": "La5NiSn2", "space_group": "Pbam", "property": "plasma frequency and Fermi velocity", "method": {"name": "r²SCAN", "program": "The DFT code and BoltzTraP2 26.3.1", "known_error": "In our tests on 28 metals, its plasma frequencies missed the measured ones by 13% in the median and were mostly too high, most of all in the magnets Fe and FeSn, at 1.7 and 2.6 times the measured."}, "notes": ["BoltzTraP2 interpolated the bands from 1316 irreducible k-points. The sums over the Fermi surface are at 300 K, without spin–orbit coupling. The plasma frequency is Drude's, unscreened. All electrons are taken to have one mean free path λ, which isn't calculated. Correlations that make electrons heavier are left out."], "caution": "The crystal's structure or ground state is in some doubt; see the notes after the results.", "values": {"plasma_frequency_eV": 1.7, "rms_fermi_velocity_1e5_m_per_s": 2.35, "resistivity_times_mean_free_path_1e-16_ohm_m2": 42.7, "lowest_plasma_frequency_eV": 1.05, "highest_plasma_frequency_eV": 2.49, "resistivity_times_mean_free_path_along_best_axis_1e-16_ohm_m2": 21.7, "resistivity_times_mean_free_path_along_worst_axis_1e-16_ohm_m2": 95.4}, "structure": {"cell": {"a": 8.282, "b": 13.009, "c": 4.723}, "sites": [["La", "2a", 0, 0, 0], ["La", "4g", 0.1464, 0.2921, 0], ["La", "4h", 0.1732, 0.5609, 0.5], ["Ni", "2c", 0, 0.5, 0], ["Sn", "4h", 0.0704, 0.8302, 0.5]], "relaxed_in": "r²SCAN", "starting_structure": "a guess, made by putting other elements into another crystal's structure, and relaxing or resizing it with learned potentials"}, "ground_state": {"method": "r²SCAN", "program": "dft", "energy_above_hull_meV_per_atom": 0, "magnetic_order": "none", "kind_of_order_is_decided_in_this_method": false}, "notes_on_the_results": {"notes": ["The plasma frequency is 2.49 eV along c, 1.18 along a and 1.05 along b, with a root mean square of 1.70. On their own k-mesh, these sums have 0.64 states per eV and atom at the Fermi level.", "The resistivity times λ is 21.7 × 10⁻¹⁶ Ω m² along c, 73.6 along a and 95.4 along b, with a harmonic mean of 42.7.", "The remaining notes are on the crystal's structure and ground state.", "The magnetic order is undecided, since the lowest states are too close to rank with confidence."]}, "run_times": {"this_property": ["r²SCAN single point with band energies, 10 runs (16 atoms, 135 k-points): from 20 s (bands at 36 k-points) to 86 s (bands at 658 k-points) on 16 vCPUs (AMD EPYC), summing to 9.9 min.", "BoltzTraP2, band interpolation and Boltzmann transport, 5 runs (16 atoms, 11 bands): from 5 s (504 irreducible k-points) to 20 s (1,316 irreducible k-points) on 4 vCPUs (AMD EPYC), summing to 45 s.", "Together these used 2.7 vCPU-hours."]}}